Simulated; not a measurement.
{"series": "Ordered monolayers: R = ethyl; bare GaN(10-10); 3.04 molecules per nm²", "what_changes": "the head", "about": "These values are gathered from the members' own records, and the series may have further members that aren't given here. A pair of members is compared in the methods that have both. The methods disagree on it if two put it in opposite orders, each by more than any stated margin, and it's otherwise too close to tell if one is within that margin. Signs are counted likewise. A percentage is null where the mean size is within the margin. Agreement between methods doesn't show that they're right.", "quantities": [{"quantity": "the energy of the equation, per molecule, in eV", "methods_and_checks": ["Plane-wave PAW DFT in VASP 6.6.1, at 0 K with no vibrations. rev-vdW-DF2 relaxed the structures, and r²SCAN+rVV10, optB88-vdW and BEEF-vdW are single points on those. These calculations missed our marks against measured monolayers, as their changes of work function are off by 69 to 87%, mostly too negative, and their energies are unchecked. A second, harder search of 55 random layers found a packing over 0.1 eV lower for 3 of them, by up to 0.3 eV (16%). It moved their changes of work function, which depend strongly on the packing, by about 0.14 eV (12%) on average, and by up to 1.6 eV."], "members": [{"member": "R–COOH → RCOO* + H*", "rev-vdW-DF2": -3.53, "r²SCAN+rVV10": -3.84, "optB88-vdW": -3.72, "BEEF-vdW": -3.29}, {"member": "R–PO(OH)₂ → RPO₃H* + H*", "note": "Protons moved as it relaxed. In each cell the molecules have given 2 to the face, where by the equation they give 1. The values are of the relaxed structure.", "rev-vdW-DF2": -5.32, "r²SCAN+rVV10": -5.77, "optB88-vdW": -5.55, "BEEF-vdW": -4.96}, {"member": "R–SH → RS* + H*", "rev-vdW-DF2": -2.83, "r²SCAN+rVV10": -3.06, "optB88-vdW": -2.96, "BEEF-vdW": -2.57}], "agreement": {"margin": 0.1, "all methods": {"on_each_member's_sign": {"agree": 3, "disagree": 0}, "on_each_pair's_order": {"agree": 3, "disagree": 0}}, "r²SCAN+rVV10 against rev-vdW-DF2": {"on_each_member's_sign": {"agree": 3, "disagree": 0}, "on_each_pair's_order": {"agree": 3, "disagree": 0}, "mean_difference": -0.33, "mean_absolute_difference_as_percent_of_the_mean_size": 8.5, "mean_absolute_difference_in_changes_between_members_as_percent_of_their_mean_size": 8.8}, "optB88-vdW against rev-vdW-DF2": {"on_each_member's_sign": {"agree": 3, "disagree": 0}, "on_each_pair's_order": {"agree": 3, "disagree": 0}, "mean_difference": -0.183, "mean_absolute_difference_as_percent_of_the_mean_size": 4.7, "mean_absolute_difference_in_changes_between_members_as_percent_of_their_mean_size": 4.0}, "BEEF-vdW against rev-vdW-DF2": {"on_each_member's_sign": {"agree": 3, "disagree": 0}, "on_each_pair's_order": {"agree": 3, "disagree": 0}, "mean_difference": 0.287, "mean_absolute_difference_as_percent_of_the_mean_size": 7.4, "mean_absolute_difference_in_changes_between_members_as_percent_of_their_mean_size": 4.8}}}, {"quantity": "the change of work function, in eV", "methods_and_checks": ["Plane-wave PAW DFT in VASP 6.6.1, at 0 K with no vibrations. rev-vdW-DF2 relaxed the structures, and r²SCAN+rVV10, optB88-vdW and BEEF-vdW are single points on those. These calculations missed our marks against measured monolayers, as their changes of work function are off by 69 to 87%, mostly too negative, and their energies are unchecked. A second, harder search of 55 random layers found a packing over 0.1 eV lower for 3 of them, by up to 0.3 eV (16%). It moved their changes of work function, which depend strongly on the packing, by about 0.14 eV (12%) on average, and by up to 1.6 eV."], "members": [{"member": "R–COOH → RCOO* + H*", "rev-vdW-DF2": -1.6, "r²SCAN+rVV10": -1.58, "optB88-vdW": -1.59, "BEEF-vdW": -1.49}, {"member": "R–PO(OH)₂ → RPO₃H* + H*", "note": "Protons moved as it relaxed. In each cell the molecules have given 2 to the face, where by the equation they give 1. The values are of the relaxed structure.", "rev-vdW-DF2": 0.32, "r²SCAN+rVV10": 0.45, "optB88-vdW": 0.35, "BEEF-vdW": 0.52}, {"member": "R–SH → RS* + H*", "rev-vdW-DF2": -0.34, "r²SCAN+rVV10": -0.27, "optB88-vdW": -0.32, "BEEF-vdW": -0.21}], "agreement": {"margin": 0.3, "all methods": {"on_each_member's_sign": {"agree": 2, "disagree": 0, "too_close_to_tell": 1}, "on_each_pair's_order": {"agree": 3, "disagree": 0}}, "r²SCAN+rVV10 against rev-vdW-DF2": {"on_each_member's_sign": {"agree": 2, "disagree": 0, "too_close_to_tell": 1}, "on_each_pair's_order": {"agree": 3, "disagree": 0}, "mean_difference": 0.0733, "mean_absolute_difference_as_percent_of_the_mean_size": 9.7, "mean_absolute_difference_in_changes_between_members_as_percent_of_their_mean_size": 5.7}, "optB88-vdW against rev-vdW-DF2": {"on_each_member's_sign": {"agree": 3, "disagree": 0}, "on_each_pair's_order": {"agree": 3, "disagree": 0}, "mean_difference": 0.02, "mean_absolute_difference_as_percent_of_the_mean_size": 2.7, "mean_absolute_difference_in_changes_between_members_as_percent_of_their_mean_size": 1.0}, "BEEF-vdW against rev-vdW-DF2": {"on_each_member's_sign": {"agree": 2, "disagree": 0, "too_close_to_tell": 1}, "on_each_pair's_order": {"agree": 3, "disagree": 0}, "mean_difference": 0.147, "mean_absolute_difference_as_percent_of_the_mean_size": 19.5, "mean_absolute_difference_in_changes_between_members_as_percent_of_their_mean_size": 4.7}}}]}